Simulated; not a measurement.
{"material": "I4mm BaSrTi₂O₆(110) [perovskite (100)] on Pm-3m KTaO₃(100)", "family": "junctions of semiconductors and insulators", "design": {"substrate": "KTaO3", "film": "BaSrTi2O6", "fit": 1}, "method": "One abrupt interface between two stoichiometric slabs in vacuum, at 0 K, with the film strained to the substrate. Indices are on the axes of each space group's standard setting. Each crystal was relaxed beforehand in r²SCAN+rVV10 in VASP. The learned potential PET-MAD ranked its faces and endings, and with D3 chose the arrangement, and but for magnetic metals and some other magnets set the film's thinning and inner displacements and each slab's far face, which DFT holds as they are. r²SCAN+rVV10 in our DFT code (PAW, 480 eV, dipole correction) relaxed up to 6 Å on each side of the interface, and the same atoms of each slab alone, for up to three pairs of endings. The values are those of the pair with the highest work of separation less the cost of its two cuts, which is the potential's less what the bare slabs gain in DFT. Band edges are those of the unstrained bulk crystals in HSE06, plus any spin–orbit shift from r²SCAN in VASP, lined up by the atoms' potentials in each slab's middle, and followed to the interface along any field there.", "check_against_measurements": {"summary": "The valence offsets were compared with published measurements on 103 pairs, whatever face was measured, and the conduction offsets on 40, many of them derived from measured gaps. They were 0.91 and 0.93 eV off (root mean square). Half of the valence offsets were within 0.38 eV, but 19 missed by over 1 eV, and the worst by 3.9 eV. Sorted afterwards, those with a face that is said to be made neutral by a partly filled plane, or with a warning of a field, did no better than predicting no change, and those with a gap of over 6 eV were about 1.2 eV off. The work and the dipole are unchecked. About a fifth of the library was added after this comparison: most of its magnets, ordered alloys and semimetals, every crystal of over 24 atoms, and those with Pr, Nd or a noble gas.", "properties": {"valence offset": {"bar": "missed, with a mean error in a change of 0.92 eV, against a bar of 0.35 and 1.76 for predicting no change", "least_change_taken_as_resolved": "0.95 eV"}, "conduction offset": {"bar": "missed, with a mean error in a change of 0.70 eV, against a bar of 0.35 and 1.42 for predicting no change", "least_change_taken_as_resolved": "0.95 eV"}}}, "known_limit": "Our DFT code often warns that a k-mesh, which is shifted off Γ, lacks the crystal's symmetry. For 107 bulk crystals with that warning, the HSE06 gaps were within 0.1 eV of VASP's. Its effect on the slabs is untested.", "warnings": ["BaSrTi₂O₆ is a small ordered cell, which stands for a crystal whose mixed atoms are usually disordered. Its gap and band edges may differ from a random one's by a few tenths of an eV.", "Nothing tests how far the two crystals would react in time, or whether this interface could be grown. Other faces, endings or oxygen contents can give very different values."], "caution": "Some of these results are doubtful; see the notes after them.", "substrate": {"formula": "KTaO3", "space_group": "Pm-3m", "lattice_lengths_A": [3.982, 3.982, 3.982], "face": "(100)", "cells_in_the_ending": 2, "outer_planes_before_relaxing": "KO, Ta₂O₄ at 2.0 Å", "on_the_relaxed_bare_face": "each element's outermost atom lies at a depth of 0.0 Å for K, 0.1 Å for O and 1.9 Å for Ta", "hse06_gap_eV": 3.43, "r2scan_rvv10_gap_without_spin_orbit_coupling_eV": 2.63, "spin_orbit_coupling_included": true, "bare_ionisation_energy_eV": 5.55, "bare_electron_affinity_eV": 2.12}, "film": {"formula": "BaSrTi2O6", "space_group": "I4mm", "lattice_lengths_A": [5.577, 5.577, 7.928], "face": "(110)", "cells_in_the_ending": 1, "outer_planes_before_relaxing": "Ti₂O₄, BaSrO₂ at 2.0 Å", "on_the_relaxed_bare_face": "each element's outermost atom lies at a depth of 0.0 Å for O, 0.1 Å for Ti, 1.8 Å for Sr and 1.9 Å for Ba", "note": "The lattice lengths are the unstrained crystal's, and the bare levels the strained film's.", "hse06_gap_eV": 3.31, "r2scan_rvv10_gap_without_spin_orbit_coupling_eV": 2.23, "spin_orbit_coupling_included": true, "bare_ionisation_energy_eV": 7.29, "bare_electron_affinity_eV": 3.98}, "fit": "1 cell of BaSrTi₂O₆(110) on 2 of KTaO₃(100), with [1-1-1] along [011], in 31.7 Å² and 100 atoms; the film is strained by +1.0% and +0.5% in the plane and −0.2% along its normal", "values": {"valence_offset_eV": 0.81, "conduction_offset_eV": 0.69, "work_of_separation_J_per_m2": 1.18, "shortest_distance_across_A": 2.01, "interface_dipole_eV": 2.55, "alignment": "staggered (type II), with the lower conduction edge in KTaO₃ and the higher valence edge in BaSrTi₂O₆"}, "standard_errors": {}, "definitions": {"valence_offset_eV": "The film's valence edge less the substrate's.", "conduction_offset_eV": "The film's conduction edge less the substrate's.", "work_of_separation_J_per_m2": "The energy to part the interface into two relaxed slabs, with the film still strained.", "shortest_distance_across_A": "The shortest distance between an atom of the substrate and one of the film.", "interface_dipole_eV": "How far joining raises the film's levels against the substrate's, from where a common vacuum level puts them."}, "search": ["the learned potential PET-MAD, with D3's dispersion, relaxed 32 placings of 2 pairs of endings, and has a work of separation of 1.20 J/m² for this one", "KTaO₃(100) is made neutral by a partly filled outer plane, and ends, before relaxing and in 2 cells of its face, in KO, Ta₂O₄ at 2.0 Å", "BaSrTi₂O₆ ends, before relaxing and in one cell of its face, in Ti₂O₄, BaSrO₂ at 2.0 Å", "BaSrTi₂O₆'s indices are on its ordered cell's axes, and its (110) is the (100) face of its parent perovskite"], "other_endings": ["in the same DFT with BaSrTi₂O₆ ending in BaSrO₂, Ti₂O₄ at 2.0 Å, which ranks 0.63 J/m² behind: valence offset +1.99 eV, conduction offset +1.87 eV, dipole +0.67 eV and work of separation 0.54 J/m², with a bare ionisation energy of 4.23 eV for BaSrTi₂O₆ and O–K nearest across (its joined cell's furthest atom, of Ta, moved 0.26 Å)"], "bonding": "shortest distance across 2.01 Å (Ti–O, the film's atom first); contacts within 1.17 times their covalent radii and 0.7 Å of both atoms' shortest: Ti–O 3.2 per nm² at 2.01 Å, O–K 12.6 per nm² at 2.68–2.76 Å", "structure": {"cell_A": [[3.982, 3.982, 0.0], [-3.982, 3.982, 0.0], [0.0, 0.0, 53.76]], "symbols": "K O Ta O O Ta O O K O K O Ta O O Ta O O K O K O Ta O O Ta O O K O K O Ta O O Ta O O K O K O Ta O O Ta O O K O Ba Sr O O O Ti Ti O O O Ba Sr O O O Ti Ti O O O Ba Sr O O O Ti Ti O O O Ba Sr O O O Ti Ti O O O Ba Sr O O O Ti Ti O O O", "substrate_atoms": 50, "positions_from_the_learned_potential_A": [[3.98, 3.98, 6.95], [-1.99, 5.97, 7.09], [-1.99, 5.97, 8.87], [0.05, 5.99, 9.02], [2.01, 4.03, 9.02], [1.99, 5.97, 9.29], [-0.05, 1.97, 9.01], [-2.01, 3.93, 9.01], [0.0, 7.96, 11.11], [-1.99, 5.97, 11.18], [0.0, 3.98, 11.09], [1.99, 5.97, 11.13], [1.99, 1.99, 13.14], [0.0, 5.97, 13.14], [1.99, 3.98, 13.14], [-1.99, 1.99, 13.14], [0.0, 1.99, 13.14], [-1.99, 3.98, 13.14], [0.0, 0.0, 15.13], [1.99, 1.99, 15.13], [0.0, 3.98, 15.13], [-1.99, 1.99, 15.13], [1.99, 1.99, 17.12], [0.0, 5.97, 17.12], [1.99, 3.98, 17.12], [-1.99, 1.99, 17.12], [0.0, 1.99, 17.12], [-1.99, 3.98, 17.12], [0.0, 0.0, 19.11], [1.99, 1.99, 19.11], [0.0, 3.98, 19.11], [-1.99, 1.99, 19.11], [1.99, 1.99, 21.11], [0.0, 5.97, 21.11], [1.99, 3.98, 21.11], [-1.99, 1.99, 21.11], [0.0, 1.99, 21.11], [-1.99, 3.98, 21.11], [-3.98, 3.98, 23.15], [1.99, 1.99, 23.11], [0.0, 3.98, 23.13], [1.99, 5.97, 23.11], [-1.99, 5.97, 24.95], [-0.04, 5.96, 25.19], [1.97, 3.94, 25.2], [1.99, 5.97, 25.28], [0.05, 2.01, 25.18], [-1.97, 4.03, 25.19], [-0.02, 3.97, 27.26], [-1.98, 2.01, 27.12], [3.96, 3.97, 46.81], [-0.05, 3.94, 46.53], [2.0, 2.01, 46.81], [-1.91, 2.08, 46.81], [0.03, 2.0, 44.87], [1.94, 1.95, 44.92], [1.94, 5.94, 44.92], [-1.98, 4.02, 44.87], [2.0, 4.02, 44.92], [0.03, 5.99, 44.92], [-0.02, 3.97, 42.87], [3.94, 3.95, 42.88], [-1.97, 2.02, 42.9], [2.05, 2.06, 42.9], [0.06, 6.01, 40.95], [1.92, 5.92, 40.95], [1.92, 1.94, 40.95], [2.03, 4.04, 40.96], [-1.95, 4.04, 40.94], [0.06, 2.03, 40.95], [3.96, 3.97, 38.98], [-0.04, 3.94, 38.98], [2.02, 2.03, 38.98], [-1.95, 2.04, 38.98], [0.06, 2.03, 37.02], [1.92, 1.94, 37.02], [1.92, 5.92, 37.02], [-1.95, 4.04, 37.02], [2.03, 4.04, 37.01], [0.06, 6.01, 37.01], [-0.02, 3.97, 35.05], [3.94, 3.94, 35.05], [-1.97, 2.03, 35.05], [2.04, 2.04, 35.05], [0.05, 6.01, 33.09], [1.92, 5.91, 33.04], [1.91, 1.92, 33.13], [2.03, 4.04, 33.09], [-1.97, 4.05, 33.09], [0.06, 2.02, 33.09], [3.96, 3.97, 31.06], [-0.06, 3.93, 31.05], [2.02, 2.03, 31.16], [-1.93, 2.05, 31.12], [0.11, 2.08, 29.17], [1.92, 1.93, 29.34], [1.89, 5.88, 29.1], [-1.91, 4.1, 29.17], [1.99, 4.04, 29.17], [0.05, 5.98, 29.17]], "relaxed_positions_A": [[3.98, 3.98, 6.95], [-1.99, 5.97, 7.09], [-1.99, 5.97, 8.87], [0.05, 5.99, 9.02], [2.01, 4.03, 9.02], [1.99, 5.97, 9.29], [-0.05, 1.97, 9.01], [-2.01, 3.93, 9.01], [0.0, 7.96, 11.11], [-1.99, 5.97, 11.18], [0.0, 3.98, 11.09], [1.99, 5.97, 11.13], [1.99, 1.99, 13.14], [0.0, 5.97, 13.14], [1.99, 3.98, 13.14], [-1.99, 1.99, 13.14], [0.0, 1.99, 13.14], [-1.99, 3.98, 13.14], [0.0, 0.0, 15.13], [1.99, 1.99, 15.13], [0.0, 3.98, 15.13], [-1.99, 1.99, 15.13], [1.99, 1.99, 17.12], [0.0, 5.97, 17.12], [1.99, 3.98, 17.12], [-1.99, 1.99, 17.12], [0.0, 1.99, 17.12], [-1.99, 3.98, 17.12], [0.0, 0.0, 19.11], [1.99, 1.99, 19.11], [0.0, 3.98, 19.11], [-1.99, 1.99, 19.11], [1.99, 1.99, 21.11], [0.0, 5.97, 21.11], [1.99, 3.98, 21.11], [-1.99, 1.99, 21.11], [0.0, 1.99, 21.11], [-1.99, 3.98, 21.11], [-3.98, 3.98, 23.15], [1.99, 2.0, 23.1], [0.0, 3.98, 23.13], [1.99, 5.97, 23.09], [-1.99, 5.97, 24.95], [-0.04, 5.96, 25.18], [1.97, 3.94, 25.18], [1.99, 5.97, 25.28], [0.04, 2.01, 25.17], [-1.97, 4.03, 25.17], [-0.02, 3.97, 27.26], [-1.98, 2.01, 27.11], [3.95, 3.96, 46.81], [-0.06, 3.93, 46.53], [1.99, 2.0, 46.81], [-1.91, 2.07, 46.8], [0.03, 1.99, 44.87], [1.93, 1.94, 44.92], [1.94, 5.93, 44.92], [-1.99, 4.01, 44.87], [2.0, 4.01, 44.91], [0.03, 5.98, 44.91], [-0.02, 3.96, 42.87], [3.93, 3.94, 42.88], [-1.98, 2.01, 42.9], [2.05, 2.05, 42.89], [0.05, 6.0, 40.95], [1.92, 5.91, 40.95], [1.92, 1.93, 40.95], [2.03, 4.03, 40.96], [-1.95, 4.03, 40.94], [0.05, 2.02, 40.95], [3.96, 3.96, 38.98], [-0.05, 3.93, 38.98], [2.01, 2.03, 38.98], [-1.95, 2.03, 38.98], [0.05, 2.02, 37.02], [1.92, 1.93, 37.01], [1.92, 5.91, 37.01], [-1.95, 4.03, 37.02], [2.03, 4.03, 37.01], [0.05, 6.0, 37.01], [-0.03, 3.96, 35.05], [3.94, 3.93, 35.05], [-1.97, 2.03, 35.05], [2.03, 2.03, 35.05], [0.05, 6.01, 33.08], [1.91, 5.9, 33.06], [1.91, 1.92, 33.14], [2.02, 4.03, 33.09], [-1.97, 4.04, 33.08], [0.05, 2.02, 33.09], [3.96, 3.97, 31.06], [-0.06, 3.93, 31.05], [2.02, 2.02, 31.15], [-1.94, 2.04, 31.1], [0.11, 2.08, 29.17], [1.93, 1.93, 29.34], [1.89, 5.88, 29.11], [-1.91, 4.09, 29.17], [1.99, 4.03, 29.16], [0.05, 5.98, 29.16]], "largest_force_eV_per_A": 0.027}, "notes_on_the_results": {"warnings": ["KTaO₃'s bare levels, and so the dipole, are those of its partly filled plane, and may be far from a real surface's. So may the line-up, where the crystals hardly bond."]}, "run_times": ["structure search with the learned potential PET-MAD and D3 (100 atoms): 253 s on 16 vCPUs (AMD EPYC).", "r²SCAN+rVV10 potentials and edges of a bulk crystal in our DFT code, 2 runs (5 to 10 atoms): 4 to 10 s each on 16 vCPUs (AMD EPYC).", "HSE06 band edges of a bulk crystal in our DFT code, 2 runs (5 to 10 atoms): 6 to 11 s each on 16 vCPUs (AMD EPYC).", "r²SCAN+rVV10 relaxation of a slab in our DFT code, 5 runs (50 to 100 atoms): 81 to 481 s each on 16 vCPUs (Intel Xeon).", "r²SCAN+rVV10 single point of a slab in our DFT code, 5 runs (50 to 100 atoms): 16 to 139 s each on 16 vCPUs (AMD EPYC, Intel Xeon)."]}